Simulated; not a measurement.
{"material": "Pnma LaScO₃(100) on P4mm BaTiO₃(110)", "family": "junctions of semiconductors and insulators", "design": {"substrate": "BaTiO3", "film": "LaScO3", "fit": 1}, "method": "One abrupt interface between two stoichiometric slabs in vacuum, at 0 K, with the film strained to the substrate. Indices are on the axes of each space group's standard setting. Each crystal was relaxed beforehand in r²SCAN+rVV10 in VASP. The learned potential PET-MAD ranked its faces and endings, and with D3 chose the arrangement, and but for magnetic metals and some other magnets set the film's thinning and inner displacements and each slab's far face, which DFT holds as they are. r²SCAN+rVV10 in our DFT code (PAW, 480 eV, dipole correction) relaxed up to 6 Å on each side of the interface, and the same atoms of each slab alone, for up to three pairs of endings. The values are those of the pair with the highest work of separation less the cost of its two cuts, which is the potential's less what the bare slabs gain in DFT. Band edges are those of the unstrained bulk crystals in HSE06, plus any spin–orbit shift from r²SCAN in VASP, lined up by the atoms' potentials in each slab's middle, and followed to the interface along any field there.", "check_against_measurements": {"summary": "The valence offsets were compared with published measurements on 103 pairs, whatever face was measured, and the conduction offsets on 40, many of them derived from measured gaps. They were 0.91 and 0.93 eV off (root mean square). Half of the valence offsets were within 0.38 eV, but 19 missed by over 1 eV, and the worst by 3.9 eV. Sorted afterwards, those with a face that is said to be made neutral by a partly filled plane, or with a warning of a field, did no better than predicting no change, and those with a gap of over 6 eV were about 1.2 eV off. The work and the dipole are unchecked. About a fifth of the library was added after this comparison: most of its magnets, ordered alloys and semimetals, every crystal of over 24 atoms, and those with Pr, Nd or a noble gas.", "properties": {"valence offset": {"bar": "missed, with a mean error in a change of 0.92 eV, against a bar of 0.35 and 1.76 for predicting no change", "least_change_taken_as_resolved": "0.95 eV"}, "conduction offset": {"bar": "missed, with a mean error in a change of 0.70 eV, against a bar of 0.35 and 1.42 for predicting no change", "least_change_taken_as_resolved": "0.95 eV"}}}, "warnings": ["Nothing tests how far the two crystals would react in time, or whether this interface could be grown. Other faces, endings or oxygen contents can give very different values."], "caution": "Some of these results are doubtful; see the notes after them.", "substrate": {"formula": "BaTiO3", "space_group": "P4mm", "lattice_lengths_A": [3.976, 3.976, 4.038], "face": "(110)", "cells_in_the_ending": 1, "outer_planes_before_relaxing": "O, BaTiO at 1.4 Å, O₂ at 2.8 Å (the cut goes through a plane of O₂, and leaves it partly filled, with O)", "on_the_relaxed_bare_face": "each element's outermost atom lies at a depth of 0.0 Å for O, 1.0 Å for Ba and 1.2 Å for Ti", "hse06_gap_eV": 3.28, "r2scan_rvv10_gap_without_spin_orbit_coupling_eV": 2.21, "spin_orbit_coupling_included": true, "bare_ionisation_energy_eV": 6.91, "bare_electron_affinity_eV": 3.62}, "film": {"formula": "LaScO3", "space_group": "Pnma", "lattice_lengths_A": [5.786, 8.083, 5.672], "face": "(100)", "cells_in_the_ending": 1, "outer_planes_before_relaxing": "O₂, LaSc₂O at 1.1 Å, LaO at 1.4 Å, O₂ at 2.4 Å", "on_the_relaxed_bare_face": "each element's outermost atom lies at a depth of 0.0 Å for O, 0.7 Å for La and 0.9 Å for Sc", "note": "The lattice lengths are the unstrained crystal's, and the bare levels the strained film's.", "hse06_gap_eV": 5.84, "r2scan_rvv10_gap_without_spin_orbit_coupling_eV": 4.51, "spin_orbit_coupling_included": true, "bare_ionisation_energy_eV": 6.96, "bare_electron_affinity_eV": 1.12}, "fit": "1 cell of LaScO₃(100) on 2 of BaTiO₃(110), with [001] along [1-10], in 45.4 Å² and 140 atoms; the film is strained by −0.1% and −0.9% in the plane and +0.5% along its normal", "values": {"valence_offset_eV": -0.2, "conduction_offset_eV": 2.36, "work_of_separation_J_per_m2": 2.82, "shortest_distance_across_A": 1.96, "interface_dipole_eV": -0.14, "alignment": "straddling (type I), with the lower conduction edge in BaTiO₃ and the higher valence edge in BaTiO₃"}, "standard_errors": {}, "definitions": {"valence_offset_eV": "The film's valence edge less the substrate's.", "conduction_offset_eV": "The film's conduction edge less the substrate's.", "work_of_separation_J_per_m2": "The energy to part the interface into two relaxed slabs, with the film still strained.", "shortest_distance_across_A": "The shortest distance between an atom of the substrate and one of the film.", "interface_dipole_eV": "How far joining raises the film's levels against the substrate's, from where a common vacuum level puts them."}, "search": ["the learned potential PET-MAD, with D3's dispersion, relaxed 32 placings, and has a work of separation of 2.94 J/m² for this one", "BaTiO₃ ends, before relaxing and in one cell of its face, in O, BaTiO at 1.4 Å, O₂ at 2.8 Å (the cut goes through a plane of O₂, and leaves it partly filled, with O)", "LaScO₃ ends, before relaxing and in one cell of its face, in O₂, LaSc₂O at 1.1 Å, LaO at 1.4 Å, O₂ at 2.4 Å"], "other_endings": [], "bonding": "shortest distance across 1.96 Å (O–Ti, the film's atom first); contacts within 1.17 times their covalent radii and 0.7 Å of both atoms' shortest: O–Ti 4.4 per nm² at 1.96–1.98 Å, Sc–O 4.4 per nm² at 2.09–2.10 Å, La–O 8.8 per nm² at 2.59–2.91 Å, O–Ba 4.4 per nm² at 2.88–3.04 Å", "structure": {"cell_A": [[0.0, 5.623, 0.0], [-8.076, 0.0, 0.0], [0.0, 0.0, 53.76]], "symbols": "O Ba Ti O O O Ba Ti O O O Ba Ti O O O Ba Ti O O O Ba Ti O O O Ba Ti O O O Ba Ti O O O Ba Ti O O O Ba Ti O O O Ba Ti O O O Ba Ti O O O Ba Ti O O O Ba Ti O O O Ba Ti O O O O La O Sc Sc O La O O O O La O Sc Sc O La O O O O La O Sc Sc O La O O O O La O Sc Sc O La O O O O La O Sc Sc O La O O O O La O Sc Sc O La O O O O La O Sc Sc O La O O", "substrate_atoms": 70, "positions_from_the_learned_potential_A": [[-2.06, 1.4, 7.32], [-4.04, 5.62, 8.34], [-1.98, 2.59, 8.58], [-0.07, 2.93, 8.5], [-2.08, 4.35, 9.82], [-2.05, 1.46, 9.99], [-4.02, 2.79, 11.34], [-1.93, 5.54, 11.29], [-0.09, 5.61, 11.29], [-2.06, 1.41, 12.72], [-2.06, 4.22, 12.72], [-4.03, 0.0, 14.13], [-1.95, 2.81, 14.13], [-0.08, 2.81, 14.13], [-2.06, 4.22, 15.53], [-2.06, 1.41, 15.53], [-4.03, 2.81, 16.94], [-1.95, 0.0, 16.94], [-0.08, 0.0, 16.94], [-2.06, 1.41, 18.34], [-2.06, 4.22, 18.34], [-4.03, 0.0, 19.75], [-1.95, 2.81, 19.75], [-0.08, 2.81, 19.75], [-2.06, 4.21, 21.17], [-2.07, 1.4, 21.16], [-4.02, 2.82, 22.57], [-1.93, 0.01, 22.55], [-0.09, 0.02, 22.57], [-2.08, 1.4, 23.95], [-2.02, 4.23, 24.01], [-4.03, 5.62, 25.32], [-1.93, 2.79, 25.38], [-0.07, 2.7, 25.43], [-2.27, 1.44, 26.69], [-6.1, 1.4, 7.32], [-0.0, 5.62, 8.34], [-6.02, 2.59, 8.58], [-4.11, 2.93, 8.5], [-6.12, 4.35, 9.82], [-6.09, 1.46, 9.99], [-8.06, 2.79, 11.34], [-5.97, 5.54, 11.29], [-4.13, 5.61, 11.29], [-6.1, 1.41, 12.72], [-6.1, 4.22, 12.72], [-8.06, 0.0, 14.13], [-5.99, 2.81, 14.13], [-4.12, 2.81, 14.13], [-6.1, 4.22, 15.53], [-6.1, 1.41, 15.53], [-8.06, 2.81, 16.94], [-5.99, 0.0, 16.94], [-4.12, 0.0, 16.94], [-6.1, 1.41, 18.34], [-6.1, 4.22, 18.34], [-8.06, 0.0, 19.75], [-5.99, 2.81, 19.75], [-4.12, 2.81, 19.75], [-6.11, 4.22, 21.17], [-6.1, 1.41, 21.16], [-8.06, 2.82, 22.56], [-5.99, 5.62, 22.55], [-4.14, 5.61, 22.57], [-6.08, 1.44, 23.95], [-6.15, 4.26, 23.99], [-8.07, 5.61, 25.38], [-6.03, 2.78, 25.37], [-4.13, 2.95, 25.43], [-5.9, 1.42, 26.68], [-2.16, 1.98, 46.44], [-5.97, 1.98, 46.44], [-0.03, 2.74, 45.74], [-4.06, 5.16, 45.8], [-5.99, 0.19, 45.5], [-2.14, 0.19, 45.5], [-0.03, 0.42, 45.43], [-4.06, 2.86, 45.39], [-1.64, 4.03, 44.39], [-6.49, 4.03, 44.39], [-2.45, 1.14, 43.79], [-5.68, 1.13, 43.78], [-0.03, 5.55, 42.96], [-4.07, 3.4, 42.88], [-6.07, 2.87, 42.68], [-2.06, 2.87, 42.68], [-0.03, 2.31, 42.54], [-4.06, 0.09, 42.36], [-1.62, 4.52, 41.49], [-6.51, 4.52, 41.48], [-2.47, 1.71, 40.94], [-5.66, 1.71, 40.94], [-0.03, 2.91, 40.03], [-4.06, 5.11, 39.95], [-6.08, 0.03, 39.76], [-2.05, 0.03, 39.76], [-0.03, 0.59, 39.57], [-4.07, 2.78, 39.49], [-1.62, 3.98, 38.57], [-6.51, 3.98, 38.58], [-2.47, 1.17, 38.04], [-5.66, 1.17, 38.04], [-0.03, 5.59, 37.12], [-4.07, 3.4, 37.04], [-6.08, 2.84, 36.85], [-2.04, 2.84, 36.85], [-0.02, 2.3, 36.66], [-4.06, 0.1, 36.59], [-1.62, 4.52, 35.67], [-6.51, 4.52, 35.67], [-2.47, 1.71, 35.13], [-5.66, 1.71, 35.13], [-0.03, 2.91, 34.21], [-4.06, 5.11, 34.14], [-6.08, 0.03, 33.95], [-2.05, 0.03, 33.95], [-0.03, 0.59, 33.76], [-4.07, 2.78, 33.68], [-1.62, 3.98, 32.76], [-6.51, 3.98, 32.76], [-2.48, 1.18, 32.27], [-5.65, 1.17, 32.27], [-0.03, 5.57, 31.26], [-4.07, 3.39, 31.26], [-6.1, 2.82, 31.06], [-2.03, 2.82, 31.06], [-0.03, 2.26, 30.83], [-4.06, 0.1, 30.83], [-1.62, 4.44, 29.84], [-6.52, 4.44, 29.84], [-2.53, 1.64, 29.45], [-5.62, 1.64, 29.44], [-0.01, 2.86, 28.29], [-4.07, 5.16, 28.34], [-6.11, 0.04, 28.23], [-2.02, 0.05, 28.23], [-0.03, 0.54, 28.22], [-4.06, 2.81, 28.0], [-1.87, 4.04, 26.9], [-6.3, 4.03, 26.91]], "relaxed_positions_A": [[-2.06, 1.4, 7.32], [-4.04, 5.62, 8.34], [-1.98, 2.59, 8.58], [-0.07, 2.93, 8.5], [-2.08, 4.35, 9.82], [-2.05, 1.46, 9.99], [-4.02, 2.79, 11.34], [-1.93, 5.54, 11.29], [-0.09, 5.61, 11.29], [-2.06, 1.41, 12.72], [-2.06, 4.22, 12.72], [-4.03, 0.0, 14.13], [-1.95, 2.81, 14.13], [-0.08, 2.81, 14.13], [-2.06, 4.22, 15.53], [-2.06, 1.41, 15.53], [-4.03, 2.81, 16.94], [-1.95, 0.0, 16.94], [-0.08, 0.0, 16.94], [-2.06, 1.41, 18.34], [-2.06, 4.22, 18.34], [-4.03, 0.0, 19.75], [-1.95, 2.81, 19.75], [-0.08, 2.81, 19.75], [-2.06, 4.21, 21.16], [-2.07, 1.4, 21.15], [-4.02, 2.82, 22.56], [-1.93, 0.01, 22.56], [-0.09, 0.02, 22.56], [-2.08, 1.4, 23.93], [-2.03, 4.23, 23.99], [-4.03, 5.62, 25.32], [-1.93, 2.8, 25.39], [-0.07, 2.7, 25.41], [-2.26, 1.44, 26.68], [-6.1, 1.4, 7.32], [-0.0, 5.62, 8.34], [-6.02, 2.59, 8.58], [-4.11, 2.93, 8.5], [-6.12, 4.35, 9.82], [-6.09, 1.46, 9.99], [-8.06, 2.79, 11.34], [-5.97, 5.54, 11.29], [-4.13, 5.61, 11.29], [-6.1, 1.41, 12.72], [-6.1, 4.22, 12.72], [-8.06, 0.0, 14.13], [-5.99, 2.81, 14.13], [-4.12, 2.81, 14.13], [-6.1, 4.22, 15.53], [-6.1, 1.41, 15.53], [-8.06, 2.81, 16.94], [-5.99, 0.0, 16.94], [-4.12, 0.0, 16.94], [-6.1, 1.41, 18.34], [-6.1, 4.22, 18.34], [-8.06, 0.0, 19.75], [-5.99, 2.81, 19.75], [-4.12, 2.81, 19.75], [-6.11, 4.22, 21.16], [-6.1, 1.41, 21.14], [-8.06, 2.82, 22.55], [-5.99, 5.62, 22.56], [-4.13, 5.61, 22.56], [-6.08, 1.43, 23.94], [-6.14, 4.26, 23.98], [-8.07, 5.61, 25.38], [-6.02, 2.78, 25.38], [-4.13, 2.95, 25.42], [-5.91, 1.42, 26.67], [-2.16, 1.97, 46.46], [-5.97, 1.97, 46.45], [-0.03, 2.74, 45.76], [-4.06, 5.15, 45.82], [-5.99, 0.19, 45.51], [-2.14, 0.19, 45.52], [-0.03, 0.42, 45.45], [-4.06, 2.86, 45.41], [-1.64, 4.02, 44.41], [-6.49, 4.02, 44.4], [-2.45, 1.13, 43.8], [-5.68, 1.13, 43.8], [-0.03, 5.55, 42.97], [-4.07, 3.39, 42.89], [-6.07, 2.87, 42.7], [-2.06, 2.87, 42.7], [-0.03, 2.3, 42.55], [-4.06, 0.09, 42.38], [-1.62, 4.51, 41.5], [-6.51, 4.51, 41.5], [-2.47, 1.7, 40.96], [-5.66, 1.7, 40.96], [-0.03, 2.9, 40.04], [-4.06, 5.1, 39.97], [-6.08, 0.03, 39.78], [-2.05, 0.03, 39.78], [-0.03, 0.58, 39.59], [-4.07, 2.77, 39.51], [-1.62, 3.98, 38.59], [-6.51, 3.98, 38.59], [-2.47, 1.17, 38.06], [-5.66, 1.16, 38.06], [-0.03, 5.58, 37.14], [-4.07, 3.39, 37.06], [-6.08, 2.84, 36.87], [-2.04, 2.84, 36.87], [-0.02, 2.29, 36.68], [-4.06, 0.1, 36.61], [-1.62, 4.51, 35.69], [-6.51, 4.51, 35.69], [-2.47, 1.7, 35.15], [-5.66, 1.7, 35.14], [-0.03, 2.9, 34.23], [-4.06, 5.1, 34.15], [-6.08, 0.03, 33.96], [-2.05, 0.03, 33.96], [-0.03, 0.58, 33.78], [-4.07, 2.77, 33.7], [-1.62, 3.98, 32.78], [-6.51, 3.98, 32.78], [-2.46, 1.16, 32.27], [-5.67, 1.16, 32.26], [-0.03, 5.57, 31.28], [-4.07, 3.38, 31.24], [-6.1, 2.82, 31.08], [-2.03, 2.82, 31.08], [-0.03, 2.27, 30.83], [-4.07, 0.1, 30.84], [-1.63, 4.44, 29.84], [-6.5, 4.44, 29.85], [-2.51, 1.64, 29.44], [-5.63, 1.65, 29.43], [-0.01, 2.86, 28.32], [-4.07, 5.18, 28.33], [-6.11, 0.04, 28.23], [-2.02, 0.05, 28.23], [-0.03, 0.52, 28.21], [-4.05, 2.81, 28.01], [-1.88, 4.05, 26.89], [-6.29, 4.03, 26.9]], "largest_force_eV_per_A": 0.037}, "notes_on_the_results": {"warnings": ["BaTiO₃'s bare levels, and so the dipole, are those of its partly filled plane, and may be far from a real surface's. So may the line-up, where the crystals hardly bond."]}, "run_times": ["structure search with the learned potential PET-MAD and D3 (140 atoms): 342 s on 16 vCPUs (AMD EPYC).", "r²SCAN+rVV10 potentials and edges of a bulk crystal in our DFT code, 2 runs (5 to 20 atoms): 7 to 11 s each on 16 vCPUs (AMD EPYC, Intel Xeon).", "HSE06 band edges of a bulk crystal in our DFT code (5 atoms): 14 s on 16 vCPUs (Intel Xeon).", "HSE06 band edges of a bulk crystal in our DFT code (20 atoms): 10 s on 60 vCPUs (AMD EPYC).", "r²SCAN+rVV10 relaxation of a slab in our DFT code, 3 runs (70 to 140 atoms): 51 to 286 s each on 16 vCPUs (AMD EPYC).", "r²SCAN+rVV10 single point of a slab in our DFT code, 3 runs (70 to 140 atoms): 39 to 385 s each on 16 vCPUs (AMD EPYC, Intel Xeon)."]}